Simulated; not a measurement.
{"property": "local vibrational modes of a defect", "host": "wurtzite GaN", "formula": "GaN", "defect": "Cd on a site of Ga paired with F on a site of N", "symbol": "Cd_Ga–F_N", "charge": "+1", "space_group_of_the_host": "P6_3mc", "series": ["Local modes of F on a site of N paired with another defect, in wurtzite GaN", "Local modes of Cd_Ga–F_N in wurtzite GaN, by charge", "Local modes of Cd_Ga–F_N(+1) across hosts"], "method": "Every value is calculated by DFT, and not measured, in the plane-wave PAW program VASP 6.6.1, and is in the meta-GGA r²SCAN unless it's under another method's name. The cell has 72 sites, on the lattice of r²SCAN in our DFT code, with one mean-value k-point, a cutoff of 500 eV and the PAW files Cd_GW, F_GW_new, Ga_d_GW and N_GW_new. Its charge has a uniform background, and its forces no correction for that. Each run began with a rough one in PBEsol, from neutral atoms, whose mismatch in charge can set off a BRMIX warning there. The form and spin that it starts from were the lowest at this charge in HSE06, in a search of many sites, shapes and spins in our DFT code, on an earlier build, in which this charge is stable for some Fermi levels. That leaves out states whose carrier spreads into the host's bands. Such a search misses a lower form in about 4% of cases. r²SCAN relaxed that start, and moved the light atom (F#1) by ±0.02 Å along three axes. The other force constants began as the perfect supercell's in r²SCAN, with guessed springs for new bonds. Those that a local mode needs were then calculated, by further moves along it, until at least 95% of it lay along calculated moves. That analysis is by our own code. To compare methods, the screened hybrid HSE06 and the GGAs PBEsol and RPBE were each set to relax the defect in that cell, and to move one light atom there along its stiffest axis. All keep that one lattice. Each method's own would change its values. There is no dispersion term, spin–orbit coupling, temperature or zero-point expansion of the lattice.", "lab_check": "For modes of heavier atoms, r²SCAN passed a check against 45 measured lines in semiconductors, with none in an oxide. It found no mode for one. Its harmonic values of the rest were 2.0% off on average and 9% at worst, and its changes between defects in one host were 8% off, with the right sign in 269 of the 270 that were over 3%. HSE06 was about 2% off, and PBEsol and RPBE 3 to 4% too low. Over both H and heavier atoms, 45 isotope shifts were 4.6% off. Most of the measured lines were read in abstracts, reviews and tables, and no mode in a gap of the host's bands was among them.", "known_error": "In 95 defects in oxides, nitrides and other crystals with wide gaps, a cell of about twice this size changed local modes by 0.5% on average and 2.6% at most, but for one that relaxed otherwise. A 2×2×2 k-mesh changed those of about 120 defects by 0.2% on average and 3% at most. Harder PAW files at 950 eV changed 115 defects' modes by 0.5% on average and 7% at most. Moving every atom changed three defects' by at most 0.2%. A mode near a band's edge can count as local in one cell and not in another, and one can be missed if it's weakly localised, above all in a gap, or if it lies mostly on a displaced neighbour. Under 1,000 cm⁻¹ HSE06's values, which come from its forces, are now and then rough. ", "definitions": "A local mode here lies outside the perfect crystal's phonon bands (over 1% above their top, or in a gap and 2.5% clear of them), and has at least 30% of its kinetic energy on the light atoms and their neighbours. The defect's other atoms may have modes of their own, which are given apart, and only where they were calculated and lie over 2% above the bands. The point group is that of the atoms within about 3 Å of the defect, to 0.05 Å. Modes that it makes degenerate are given as one, at their mean, since the cell's shape and its k-points can split them, and can lower the point group too. Wavenumbers are harmonic unless they're called anharmonic, and are for each element's commonest isotope. Whether a mode shows in infrared absorption or Raman scattering isn't calculated. A light atom's force constants and own wavenumbers are with every other atom held, along its three principal axes, and aren't lines of a spectrum. Its quartiles are those of the wavenumbers among which its kinetic energy along that axis is shared once all atoms move. Inside the host's bands these are rough, since they rest mostly on the perfect crystal's force constants, and are no sharp lines. A small v is a vacancy.", "structure_in_r²SCAN": {"shape": "One Cd lies on a 4-fold site of Ga, with 3 N at 2.12 to 2.13 Å and 1 F at 2.38 Å. One F lies 0.30 Å from a 4-fold site of N, with 3 Ga at 2.11 to 2.17 Å and 1 Cd at 2.38 Å. Those two atoms are 2.38 Å apart.", "point_group": "Cs", "atoms_Å": {"F#1": "0.000 0.000 0.000", "Ga#2": "1.558 1.164 0.809", "Ga#3": "-0.239 -1.934 0.807", "Ga#4": "-0.239 0.139 -2.155", "Cd#5": "-1.950 1.124 0.777"}, "largest_force_left_eV/Å": 0.006}, "electrons_in_r²SCAN": {"net_spin_μB": 0, "least_gap_within_one_spin_at_the_k_point_eV": 3.16, "energies_of_other_net_spins_above_it_unrelaxed_eV": {"2 μB": 3.16}}, "top_of_the_host's_phonon_bands_in_r²SCAN": "742 cm⁻¹, from the force constants of a perfect cell of 156 sites. Those lack the long-range field of the longest longitudinal optical waves, which may lie higher, or in a gap. Without that field a gap among the optical bands can also close, and a mode in it then isn't listed.", "local_modes": "In r²SCAN none was found about F#1, whose motion is shared among the host's own modes, or only weakly localised.", "light_atoms_in_r²SCAN": [{"atom": "F#1", "neighbours_Å": {"Ga#2": 2.107, "Ga#3": 2.109, "Ga#4": 2.173, "Cd#5": 2.381}, "principal_axes": [{"axis": "0.89 -0.41 -0.20", "force_constant_eV/Å²": 5.74, "own_wavenumber_cm⁻¹": 287, "quartiles_cm⁻¹": [280, 290, 300]}, {"axis": "-0.43 -0.90 -0.09", "force_constant_eV/Å²": 5.32, "own_wavenumber_cm⁻¹": 276, "quartiles_cm⁻¹": [260, 270, 280]}, {"axis": "-0.15 0.17 -0.97", "force_constant_eV/Å²": 4.45, "own_wavenumber_cm⁻¹": 252, "quartiles_cm⁻¹": [230, 250, 260]}]}], "own_wavenumber_of_F#1_along_its_stiffest_axis": {"by_method_cm⁻¹": {"r²SCAN": 287, "HSE06": 280, "PBEsol": 269, "RPBE": 284}, "methods'_range_as_%_of_their_mean": 6.2}, "bonds_by_method_Å": {"mean from F#1 to Ga#2, Ga#3 and Ga#4": {"r²SCAN": 2.13, "HSE06": 2.141, "PBEsol": 2.136, "RPBE": 2.137}}, "host_crystal": {"primitive_cell_Å": ["3.1839 0.0000 0.0000", "-1.5920 2.7574 0.0000", "0.0000 0.0000 5.1846"], "supercell_matrices": {"72 sites": [[-2, 1, 1], [2, -1, 1], [3, 3, 1]]}}, "run_times": ["r²SCAN relaxation, force constants and local modes, in VASP, in the small cell (72 atoms): 1,449 s on 16 vCPUs (AMD EPYC).", "HSE06 relaxation and displacements, in VASP, in the small cell (72 atoms): 1,952 s on 32 vCPUs (Intel Xeon).", "PBEsol relaxation and displacements, in VASP, in the small cell (72 atoms): 429 s on 16 vCPUs (AMD EPYC).", "RPBE relaxation and displacements, in VASP, in the small cell (72 atoms): 288 s on 16 vCPUs (Intel Xeon).", "r²SCAN single point at another spin, in VASP, in the small cell (72 atoms): 168 s on 16 vCPUs (AMD EPYC)."]}